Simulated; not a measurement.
{"material": "R-3m HgIn(10-14) on P2₁/c Ca₃WO₆(001)", "family": "metals on semiconductors and insulators", "design": {"substrate": "Ca3WO6", "film": "HgIn", "fit": 1}, "method": "One abrupt interface between two stoichiometric slabs in vacuum, at 0 K, with the film strained to the substrate. Each crystal was relaxed beforehand in r²SCAN+rVV10 in VASP. The learned potential PET-MAD ranked its faces and endings, and with D3 chose the arrangement, and but for a ferromagnet set the film's thinning and inner displacements and each slab's far face, which DFT holds as they are. r²SCAN+rVV10 in our DFT code (PAW, 480 eV, dipole correction) relaxed up to 6 Å on each side of the interface, and the same atoms of each slab alone, for up to three pairs of endings. The values are those of the pair with the highest work of separation less what its two cuts cost in the potential. Band edges are those of the unstrained bulk crystals in HSE06, plus any spin–orbit shift from r²SCAN in VASP, lined up by the atoms' potentials in each slab's middle, and followed to the interface along any field there.", "check_against_measurements": {"summary": "The barriers were compared with published measurements on 249 pairs, whatever face was measured and with a pair's two barriers related by its measured gap, and were 0.45 eV off for electrons and 0.53 for holes (root mean square), with the largest misses on wide gaps. Their differences between two substrates under one metal beat predicting none, though for electrons only narrowly without the gaps of over 5 eV, but those between two metals on one substrate didn't: they were 0.44 eV off against 0.38, though 70% of those measured at 0.2 eV or more had the right sign. The works were compared with those of 62 pairs, mostly from liquid drops on ceramics or glass and then raised by 28% (the median by which the solid metals' calculated surface energies exceed their liquids' measured surface tensions), and were 0.76 J/m² too high on average, most of all on nitrides, SiC and diamond, and their differences were worse than predicting none (1.04 against 0.54 J/m²). The dipole is unchecked. Where two metals' barriers were calculated to differ by 0.65 eV or more, the measured difference was typically a third of that, so a ranking of metals is the calculation's, and may not hold in real contacts. The 25 electron barriers that were calculated at 0.6 eV or less, with 1.5 eV or more for holes, were 0.5 eV too low on average. About a fifth of the library was added after this comparison: most of its magnets, ordered alloys and semimetals, every crystal of over 24 atoms, and those with Pr, Nd or a noble gas. Eleven electron barriers with those metals, seven of them Cr's, were then 0.77 eV off, or 0.43 without Cr on BN, which was 2.2 eV too low. Three more were stopped unfinished.", "properties": {"electron barrier": {"bar": "missed, with an error in a change of substrate of 0.63 eV, against a bar of 0.40 and 1.31 for predicting no change", "least_change_taken_as_resolved": "0.65 eV"}, "hole barrier": {"bar": "missed, with an error in a change of substrate of 0.80 eV, against a bar of 0.40 and 1.71 for predicting no change", "least_change_taken_as_resolved": "0.8 eV"}}, "failed": {"a barrier's change between two metals on one substrate": "an error of 0.44 eV, against a bar of 0.40 and 0.38 for predicting no change", "work of separation": "an error in a change of 1.04 J/m², against a bar of 0.45 and 0.54 for predicting no change"}}, "known_limit": "Against measurements of liquid metals on crystals with a gap, this method's works of separation did worse than predicting no change. They are those of ideal, clean faces, and can be many times the measured ones, above all on diamond, SiC and nitrides. Where a line on other endings gives only their values, their warnings weren't printed. Such an ending may have a field, charge in its bands, next to no gap or rearranged atoms, as about half of those in a test of junctions did.", "warnings": ["Nothing tests whether the two crystals would react, or whether this interface could be grown. Other faces, endings or oxygen contents can give very different values."], "caution": "Some of these results are doubtful; see the notes after them.", "substrate": {"formula": "Ca3WO6", "space_group": "P2_1/c", "lattice_lengths_A": [5.518, 5.811, 9.664], "face": "(001)", "cells_in_the_ending": 1, "outer_planes_before_relaxing": "Ca₂O, O at 0.4 Å, O₂ at 1.7 Å, CaW at 2.2 Å", "hse06_gap_eV": 4.62, "spin_orbit_coupling_included": true, "bare_ionisation_energy_eV": 6.13, "bare_electron_affinity_eV": 1.51}, "film": {"formula": "HgIn", "space_group": "R-3m", "lattice_lengths_A": [3.67, 3.67, 12.975], "face": "(10-14)", "cells_in_the_ending": 1, "outer_planes_before_relaxing": "HgIn, HgIn at 2.3 Å", "bare_work_function_eV": 4.21}, "fit": "3 cells of HgIn(10-14) on 2 of Ca₃WO₆(001), with [20-2-1] along [010], in 64.1 Å² and 136 atoms; the film is strained by +0.2% and −4.0% in the plane and +2.9% along its normal", "values": {"electron_barrier_eV": 0.89, "hole_barrier_eV": 3.73, "work_of_separation_J_per_m2": 0.91, "shortest_distance_across_A": 2.15, "interface_dipole_eV": 1.81}, "standard_errors": {}, "definitions": {"electron_barrier_eV": "The substrate's conduction edge less the Fermi level.", "hole_barrier_eV": "The Fermi level less the substrate's valence edge.", "work_of_separation_J_per_m2": "The energy to part the interface into two relaxed slabs, with the film still strained.", "shortest_distance_across_A": "The shortest distance between an atom of the substrate and one of the film.", "interface_dipole_eV": "How far joining raises the film's levels against the substrate's, from where a common vacuum level puts them."}, "search": ["the learned potential PET-MAD, with D3's dispersion, relaxed 32 placings of 2 pairs of endings, and has a work of separation of 1.02 J/m² for this one", "Ca₃WO₆ ends, before relaxing and in one cell of its face, in Ca₂O, O at 0.4 Å, O₂ at 1.7 Å, CaW at 2.2 Å", "HgIn ends, before relaxing and in one cell of its face, in HgIn, HgIn at 2.3 Å"], "other_endings": ["in the same DFT with Ca₃WO₆ ending in O₂, CaW at 0.6 Å, O₂ at 1.1 Å, Ca₂O at 2.5 Å, which ranks 0.37 J/m² behind: electron barrier 0.93 eV, hole barrier 3.69 eV, dipole +0.96 eV and work of separation 0.54 J/m²"], "bonding": "shortest distance across 2.15 Å (In–O, the film's atom first); contacts within 1.17 times their covalent radii and 0.7 Å of both atoms' shortest: In–O 3.1 per nm² at 2.15 Å, Hg–Ca 6.2 per nm² at 3.13–3.46 Å, In–Ca 1.6 per nm² at 3.37 Å", "structure": {"cell_A": [[0.0, 5.811, 0.0], [-11.036, 0.0, 0.0], [0.0, 0.0, 48.0]], "symbols": "O O Ca W O O O Ca Ca O O O Ca W O O O Ca Ca O O O Ca W O O O Ca Ca O O O Ca W O O O Ca Ca O O O Ca W O O O Ca Ca O O O Ca W O O O Ca Ca O O O Ca W O O O Ca Ca O O O Ca W O O O Ca Ca O O O Ca W O O O Ca Ca O O O Ca W O O O Ca Ca O Hg In Hg In Hg In Hg In Hg In Hg In Hg In Hg In Hg In Hg In Hg In Hg In Hg In Hg In Hg In Hg In Hg In Hg In", "substrate_atoms": 100, "positions_from_the_learned_potential_A": [[-4.57, 4.42, 7.26], [-3.88, 1.13, 7.79], [-2.73, 3.07, 7.83], [-5.23, 5.8, 8.23], [-1.32, 4.71, 8.54], [-0.92, 1.49, 8.42], [-4.62, 5.41, 9.9], [-2.45, 0.41, 9.89], [-5.58, 3.16, 9.95], [-3.27, 2.67, 10.14], [-1.72, 4.5, 11.43], [-1.12, 1.84, 11.51], [-5.43, 5.79, 12.02], [-2.68, 2.92, 11.95], [-4.23, 3.92, 12.37], [-3.58, 1.3, 12.53], [-2.03, 3.22, 13.76], [-5.34, 2.56, 13.91], [-2.77, 5.46, 14.0], [-0.55, 0.31, 14.15], [-4.52, 4.21, 15.38], [-3.87, 1.02, 15.54], [-2.69, 2.91, 15.95], [-5.44, 0.0, 15.95], [-1.5, 4.8, 16.35], [-0.85, 1.6, 16.51], [-4.82, 5.5, 17.74], [-2.61, 0.35, 17.89], [-0.03, 3.25, 17.99], [-3.34, 2.59, 18.13], [-1.79, 4.51, 19.36], [-1.14, 1.89, 19.53], [-5.47, 0.0, 19.93], [-2.71, 2.91, 19.93], [-4.28, 3.92, 20.33], [-3.63, 1.3, 20.5], [-2.08, 3.23, 21.73], [-5.4, 2.56, 21.84], [-2.82, 5.46, 21.93], [-0.61, 0.29, 22.13], [-4.62, 4.14, 23.4], [-3.91, 0.98, 23.54], [-2.71, 2.91, 23.89], [-5.51, 5.81, 23.94], [-1.56, 4.78, 24.38], [-0.91, 1.58, 24.5], [-4.89, 5.49, 25.69], [-2.76, 0.41, 25.74], [-10.99, 3.25, 25.75], [-3.29, 2.63, 26.09], [-10.09, 4.42, 7.26], [-9.4, 1.13, 7.79], [-8.24, 3.07, 7.83], [-10.75, 5.8, 8.23], [-6.84, 4.71, 8.54], [-6.44, 1.49, 8.42], [-10.14, 5.41, 9.9], [-7.97, 0.41, 9.89], [-0.07, 3.16, 9.95], [-8.79, 2.67, 10.14], [-7.24, 4.5, 11.43], [-6.63, 1.84, 11.51], [-10.94, 5.79, 12.02], [-8.2, 2.92, 11.95], [-9.75, 3.92, 12.37], [-9.1, 1.3, 12.53], [-7.55, 3.22, 13.76], [-10.86, 2.56, 13.91], [-8.28, 5.46, 14.0], [-6.07, 0.31, 14.15], [-10.04, 4.21, 15.38], [-9.39, 1.02, 15.54], [-8.2, 2.91, 15.95], [-10.96, 0.0, 15.95], [-7.02, 4.8, 16.35], [-6.37, 1.6, 16.51], [-10.33, 5.5, 17.74], [-8.12, 0.35, 17.89], [-5.55, 3.25, 17.99], [-8.86, 2.59, 18.13], [-7.31, 4.51, 19.36], [-6.66, 1.89, 19.53], [-10.99, 0.0, 19.93], [-8.23, 2.91, 19.93], [-9.8, 3.92, 20.33], [-9.15, 1.3, 20.5], [-7.6, 3.23, 21.73], [-10.92, 2.54, 21.83], [-8.33, 5.46, 21.93], [-6.11, 0.29, 22.13], [-10.15, 4.14, 23.36], [-9.43, 0.98, 23.53], [-8.25, 2.92, 23.89], [-11.03, 5.79, 23.93], [-7.08, 4.78, 24.36], [-6.43, 1.6, 24.48], [-10.38, 5.45, 25.67], [-8.29, 0.41, 25.69], [-5.43, 3.26, 25.72], [-8.86, 2.6, 26.08], [-5.82, 3.86, 40.74], [-5.83, 0.95, 40.21], [-4.0, 2.5, 38.12], [-3.96, 5.35, 37.97], [-5.82, 0.33, 35.69], [-5.82, 3.24, 35.69], [-3.97, 3.71, 33.29], [-4.12, 0.8, 33.34], [-5.75, 2.37, 28.95], [-5.81, 4.68, 31.01], [-3.88, 5.75, 28.88], [-2.98, 2.99, 28.15], [-9.5, 3.86, 40.74], [-9.51, 0.95, 40.21], [-7.68, 2.5, 38.12], [-7.64, 5.35, 37.97], [-9.49, 0.33, 35.69], [-9.49, 3.24, 35.69], [-7.6, 4.05, 33.54], [-6.66, 1.7, 31.83], [-9.59, 2.25, 31.03], [-9.24, 5.24, 31.45], [-7.75, 5.74, 28.79], [-8.49, 2.93, 28.12], [-2.14, 3.86, 40.74], [-2.15, 0.95, 40.21], [-0.32, 2.5, 38.12], [-0.29, 5.35, 37.97], [-2.14, 0.33, 35.69], [-2.14, 3.24, 35.69], [-0.29, 4.01, 33.45], [-0.18, 1.13, 33.43], [-2.31, 2.25, 31.12], [-2.0, 5.2, 31.32], [-0.51, 1.01, 28.33], [-0.16, 4.06, 29.16]], "relaxed_positions_A": [[-4.57, 4.42, 7.26], [-3.88, 1.13, 7.79], [-2.73, 3.07, 7.83], [-5.23, 5.8, 8.23], [-1.32, 4.71, 8.54], [-0.92, 1.49, 8.42], [-4.62, 5.41, 9.9], [-2.45, 0.41, 9.89], [-5.58, 3.16, 9.95], [-3.27, 2.67, 10.14], [-1.72, 4.5, 11.43], [-1.12, 1.84, 11.51], [-5.43, 5.79, 12.02], [-2.68, 2.92, 11.95], [-4.23, 3.92, 12.37], [-3.58, 1.3, 12.53], [-2.03, 3.22, 13.76], [-5.34, 2.56, 13.91], [-2.77, 5.46, 14.0], [-0.55, 0.31, 14.15], [-4.52, 4.21, 15.38], [-3.87, 1.02, 15.54], [-2.69, 2.91, 15.95], [-5.44, 0.0, 15.95], [-1.5, 4.8, 16.35], [-0.85, 1.6, 16.51], [-4.82, 5.5, 17.74], [-2.61, 0.35, 17.89], [-0.03, 3.25, 17.99], [-3.34, 2.59, 18.13], [-1.79, 4.51, 19.36], [-1.14, 1.89, 19.53], [-5.47, 0.0, 19.93], [-2.71, 2.91, 19.93], [-4.28, 3.92, 20.33], [-3.63, 1.3, 20.5], [-2.09, 3.22, 21.72], [-5.39, 2.55, 21.85], [-2.82, 5.46, 21.96], [-0.61, 0.29, 22.11], [-4.61, 4.17, 23.34], [-3.91, 0.99, 23.53], [-2.74, 2.92, 23.92], [-5.5, 5.8, 23.93], [-1.59, 4.8, 24.35], [-0.92, 1.59, 24.49], [-4.88, 5.44, 25.67], [-2.77, 0.42, 25.76], [-10.94, 3.22, 25.75], [-3.38, 2.6, 26.09], [-10.09, 4.42, 7.26], [-9.4, 1.13, 7.79], [-8.24, 3.07, 7.83], [-10.75, 5.8, 8.23], [-6.84, 4.71, 8.54], [-6.44, 1.49, 8.42], [-10.14, 5.41, 9.9], [-7.97, 0.41, 9.89], [-0.07, 3.16, 9.95], [-8.79, 2.67, 10.14], [-7.24, 4.5, 11.43], [-6.63, 1.84, 11.51], [-10.94, 5.79, 12.02], [-8.2, 2.92, 11.95], [-9.75, 3.92, 12.37], [-9.1, 1.3, 12.53], [-7.55, 3.22, 13.76], [-10.86, 2.56, 13.91], [-8.28, 5.46, 14.0], [-6.07, 0.31, 14.15], [-10.04, 4.21, 15.38], [-9.39, 1.02, 15.54], [-8.2, 2.91, 15.95], [-10.96, 0.0, 15.95], [-7.02, 4.8, 16.35], [-6.37, 1.6, 16.51], [-10.33, 5.5, 17.74], [-8.12, 0.35, 17.89], [-5.55, 3.25, 17.99], [-8.86, 2.59, 18.13], [-7.31, 4.51, 19.36], [-6.66, 1.89, 19.53], [-10.99, 0.0, 19.93], [-8.23, 2.91, 19.93], [-9.8, 3.92, 20.33], [-9.15, 1.3, 20.5], [-7.59, 3.23, 21.72], [-10.92, 2.54, 21.85], [-8.34, 5.47, 21.96], [-6.13, 0.31, 22.12], [-10.14, 4.15, 23.35], [-9.45, 1.0, 23.52], [-8.23, 2.91, 23.89], [-11.04, 5.8, 23.93], [-7.09, 4.8, 24.34], [-6.41, 1.6, 24.5], [-10.38, 5.45, 25.65], [-8.29, 0.41, 25.7], [-5.5, 3.25, 25.82], [-8.82, 2.6, 26.06], [-5.72, 3.97, 40.58], [-5.73, 1.06, 40.05], [-3.89, 2.61, 37.96], [-3.86, 5.46, 37.81], [-5.71, 0.44, 35.53], [-5.71, 3.35, 35.53], [-3.92, 3.68, 33.03], [-4.0, 0.78, 33.18], [-5.63, 2.35, 29.43], [-5.85, 4.92, 31.0], [-3.86, 5.8, 28.92], [-3.0, 3.03, 28.16], [-9.4, 3.97, 40.58], [-9.4, 1.06, 40.05], [-7.57, 2.61, 37.96], [-7.54, 5.46, 37.81], [-9.39, 0.44, 35.53], [-9.39, 3.35, 35.53], [-7.51, 4.59, 33.57], [-6.87, 1.87, 32.2], [-9.58, 2.2, 30.85], [-9.2, 5.17, 31.29], [-7.66, 5.85, 28.75], [-8.3, 2.97, 28.12], [-2.04, 3.97, 40.58], [-2.05, 1.06, 40.05], [-0.21, 2.61, 37.96], [-0.18, 5.46, 37.81], [-2.03, 0.44, 35.53], [-2.03, 3.35, 35.53], [-0.14, 4.12, 33.34], [-0.13, 1.22, 33.32], [-1.97, 2.23, 31.05], [-1.91, 5.16, 31.21], [-0.59, 1.05, 28.36], [-0.1, 4.08, 29.0]], "largest_force_eV_per_A": 0.056}, "notes_on_the_results": {"warnings": ["The interface has rearranged, moving an atom of Hg in HgIn by 1.5 Å. The work includes that, and another search could end elsewhere."]}, "run_times": ["structure search with the learned potential PET-MAD and D3 (136 atoms): 318 s on 16 vCPUs (AMD EPYC).", "r²SCAN+rVV10 potentials and edges of a bulk crystal in our DFT code (20 atoms): 10 s on 16 vCPUs (Intel Xeon).", "HSE06 band edges of a bulk crystal in our DFT code (20 atoms): 14 s on 60 vCPUs (Intel Xeon).", "r²SCAN+rVV10 relaxation of a slab in our DFT code, 5 runs (36 to 136 atoms): 49 to 1,600 s each on 16 vCPUs (AMD EPYC, Intel Xeon).", "r²SCAN+rVV10 single point of a slab in our DFT code, 2 runs (136 atoms): 206 to 262 s each on 60 vCPUs (AMD EPYC).", "r²SCAN+rVV10 single point of a slab in our DFT code, 3 runs (36 to 100 atoms): 135 to 150 s each on 16 vCPUs (AMD EPYC, Intel Xeon)."]}